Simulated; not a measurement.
{"material": "P4/nmm BiOF(001) on F-43m TiNiSn(100)", "family": "junctions of semiconductors and insulators", "design": {"substrate": "TiNiSn", "film": "BiOF", "fit": 1}, "method": "One abrupt interface between two stoichiometric slabs in vacuum, at 0 K, with the film strained to the substrate. Indices are on the axes of each space group's standard setting. Each crystal was relaxed beforehand in r²SCAN+rVV10 in VASP. The learned potential PET-MAD ranked its faces and endings, and with D3 chose the arrangement, and but for magnetic metals and some other magnets set the film's thinning and inner displacements and each slab's far face, which DFT holds as they are. r²SCAN+rVV10 in our DFT code (PAW, 480 eV, dipole correction) relaxed up to 6 Å on each side of the interface, and the same atoms of each slab alone, for up to three pairs of endings. The values are those of the pair with the highest work of separation less the cost of its two cuts, which is the potential's less what the bare slabs gain in DFT. Band edges are those of the unstrained bulk crystals in HSE06, plus any spin–orbit shift, lined up by the atoms' potentials in each slab's middle, and followed to the interface along any field there. The spin–orbit shifts of BiOF are HSE06's own, on that build. They're how far the whole zone's edges move, against the mean potential, when the coupling is turned on. The spin–orbit shifts of TiNiSn are from r²SCAN in VASP.", "check_against_measurements": {"summary": "The valence offsets were compared with published measurements on 103 pairs, whatever face was measured, and the conduction offsets on 40, many of them derived from measured gaps. They were 0.91 and 0.93 eV off (root mean square). Half of the valence offsets were within 0.38 eV, but 19 missed by over 1 eV, and the worst by 3.9 eV. Sorted afterwards, those with a face that is said to be made neutral by a partly filled plane, or with a warning of a field, did no better than predicting no change, and those with a gap of over 6 eV were about 1.2 eV off. The work and the dipole are unchecked. About a fifth of the library was added after this comparison: most of its magnets, ordered alloys and semimetals, every crystal of over 24 atoms, and those with Pr, Nd or a noble gas.", "properties": {"valence offset": {"bar": "missed, with a mean error in a change of 0.92 eV, against a bar of 0.35 and 1.76 for predicting no change", "least_change_taken_as_resolved": "0.95 eV"}, "conduction offset": {"bar": "missed, with a mean error in a change of 0.70 eV, against a bar of 0.35 and 1.42 for predicting no change", "least_change_taken_as_resolved": "0.95 eV"}}}, "known_limit": "Our DFT code often warns that a k-mesh, which is shifted off Γ, lacks the crystal's symmetry. For 107 bulk crystals with that warning, the HSE06 gaps were within 0.1 eV of VASP's. Its effect on the slabs is untested.", "warnings": ["Nothing tests how far the two crystals would react in time, or whether this interface could be grown. Other faces, endings or oxygen contents can give very different values."], "caution": "Some of these results are doubtful; see the notes after them.", "substrate": {"formula": "TiNiSn", "space_group": "F-43m", "lattice_lengths_A": [5.893, 5.893, 5.893], "face": "(100)", "cells_in_the_ending": 2, "outer_planes_before_relaxing": "Ni, Ti₂Sn₂ at 1.5 Å, Ni₂ at 2.9 Å", "on_the_relaxed_bare_face": "each element's outermost atom lies at a depth of 0.0 Å for Ni, 1.1 Å for Sn and 1.3 Å for Ti", "hse06_gap_eV": 0.6, "r2scan_rvv10_gap_without_spin_orbit_coupling_eV": 0.54, "spin_orbit_coupling_included": true, "bare_ionisation_energy_eV": 4.64, "bare_electron_affinity_eV": 4.04}, "film": {"formula": "BiOF", "space_group": "P4/nmm", "lattice_lengths_A": [3.729, 3.729, 6.179], "face": "(001)", "cells_in_the_ending": 1, "outer_planes_before_relaxing": "F, Bi at 0.8 Å, O₂ at 2.1 Å", "on_the_relaxed_bare_face": "each element's outermost atom lies at a depth of 0.0 Å for F, 0.8 Å for Bi and 2.1 Å for O", "note": "The lattice lengths are the unstrained crystal's, and the bare levels the strained film's.", "hse06_gap_eV": 4.09, "r2scan_rvv10_gap_without_spin_orbit_coupling_eV": 3.78, "spin_orbit_coupling_included": true, "bare_ionisation_energy_eV": 7.48, "bare_electron_affinity_eV": 3.4}, "fit": "5 cells of BiOF(001) on 4 of TiNiSn(100), with [2-10] along [01-1], in 69.5 Å² and 186 atoms; the film is strained by −0.1% and −0.1% in the plane and +0.3% along its normal", "values": {"valence_offset_eV": -2.86, "conduction_offset_eV": 0.63, "work_of_separation_J_per_m2": 1.12, "shortest_distance_across_A": 1.96, "interface_dipole_eV": -0.01, "alignment": "straddling (type I), with the lower conduction edge in TiNiSn and the higher valence edge in TiNiSn"}, "standard_errors": {}, "definitions": {"valence_offset_eV": "The film's valence edge less the substrate's.", "conduction_offset_eV": "The film's conduction edge less the substrate's.", "work_of_separation_J_per_m2": "The energy to part the interface into two relaxed slabs, with the film still strained.", "shortest_distance_across_A": "The shortest distance between an atom of the substrate and one of the film.", "interface_dipole_eV": "How far joining raises the film's levels against the substrate's, from where a common vacuum level puts them."}, "search": ["the learned potential PET-MAD, with D3's dispersion, relaxed 32 placings, and has a work of separation of 1.06 J/m² for this one", "TiNiSn(100) is made neutral by a partly filled outer plane, and ends, before relaxing and in 2 cells of its face, in Ni, Ti₂Sn₂ at 1.5 Å, Ni₂ at 2.9 Å", "BiOF ends, before relaxing and in one cell of its face, in F, Bi at 0.8 Å, O₂ at 2.1 Å"], "other_endings": [], "bonding": "shortest distance across 1.96 Å (F–Ti, the film's atom first); contacts within 1.17 times their covalent radii and 0.7 Å of both atoms' shortest: F–Ti 4.3 per nm² at 1.96–2.00 Å, F–Ni 1.4 per nm² at 2.10 Å, Bi–Ni 2.9 per nm² at 2.59–2.71 Å", "structure": {"cell_A": [[0.0, 8.334, 0.0], [-8.334, 0.0, 0.0], [0.0, 0.0, 56.0]], "symbols": "Ni Ti Sn Ti Sn Ni Ni Ti Sn Ti Sn Ni Ni Ti Sn Ti Sn Ni Ni Ti Sn Ti Sn Ni Ni Ti Sn Ti Sn Ni Ni Ti Sn Ti Sn Ni Ni Ti Sn Ti Sn Ni Ni Ti Sn Ti Sn Ni Ni Ti Sn Ti Sn Ni Ni Ti Sn Ti Sn Ni Ni Ti Sn Ti Sn Ni Ni Ti Sn Ti Sn Ni Ni Ti Sn Ti Sn Ni Ni Ti Sn Ti Sn Ni Ni Ti Sn Ti Sn Ni Ni Ti Sn Ti Sn Ni F Bi O O Bi F F Bi O O Bi F F Bi O O Bi F F Bi O O Bi F F Bi O O Bi F F Bi O O Bi F F Bi O O Bi F F Bi O O Bi F F Bi O O Bi F F Bi O O Bi F F Bi O O Bi F F Bi O O Bi F F Bi O O Bi F F Bi O O Bi F F Bi O O Bi F", "substrate_atoms": 96, "positions_from_the_learned_potential_A": [[-8.33, 6.25, 7.42], [-1.96, 6.26, 8.77], [-0.0, 3.99, 8.51], [-2.21, 2.09, 8.77], [-4.17, 4.35, 8.51], [-2.08, 4.17, 10.11], [-6.25, 4.17, 10.11], [-4.17, 4.17, 11.56], [-6.25, 6.25, 11.62], [-8.33, 4.16, 11.56], [-6.25, 2.08, 11.61], [0.0, 6.25, 13.06], [0.0, 2.08, 13.06], [-2.08, 6.25, 14.53], [0.0, 4.17, 14.53], [-2.08, 2.08, 14.53], [0.0, 0.0, 14.53], [-2.08, 4.17, 16.0], [-6.25, 4.17, 16.0], [-4.17, 4.17, 17.48], [-2.08, 2.08, 17.48], [0.0, 4.17, 17.48], [-6.25, 2.08, 17.48], [0.0, 6.25, 18.95], [0.0, 2.08, 18.95], [-2.08, 6.25, 20.42], [0.0, 4.17, 20.42], [-2.08, 2.08, 20.42], [0.0, 0.0, 20.42], [-2.08, 4.17, 21.9], [-6.25, 4.17, 21.9], [-4.17, 4.17, 23.37], [-2.08, 2.08, 23.37], [0.0, 4.17, 23.37], [-6.25, 2.08, 23.37], [0.0, 6.25, 24.84], [0.0, 2.08, 24.84], [-2.09, 6.25, 26.3], [-0.0, 4.17, 26.3], [-2.09, 2.09, 26.3], [-0.01, 8.33, 26.3], [-2.08, 4.18, 27.77], [-6.25, 4.17, 27.79], [-0.0, 0.04, 29.17], [-2.15, 2.12, 29.27], [-8.32, 4.13, 29.23], [-6.18, 2.05, 29.24], [-0.01, 1.95, 30.54], [-4.17, 2.08, 7.42], [-6.12, 2.09, 8.77], [-4.17, 8.15, 8.51], [-6.38, 6.25, 8.77], [-0.0, 0.18, 8.51], [-6.25, 8.33, 10.11], [-2.08, 8.33, 10.11], [-8.33, 0.0, 11.56], [-2.09, 2.08, 11.62], [-4.17, 8.33, 11.56], [-2.08, 6.25, 11.61], [-4.17, 2.08, 13.06], [-4.17, 6.25, 13.06], [-6.25, 2.08, 14.53], [-4.17, 0.0, 14.53], [-6.25, 6.25, 14.53], [-4.17, 4.17, 14.53], [-6.25, 0.0, 16.0], [-2.08, 0.0, 16.0], [0.0, 0.0, 17.48], [-6.25, 6.25, 17.48], [-4.17, 0.0, 17.48], [-2.08, 6.25, 17.48], [-4.17, 2.08, 18.95], [-4.17, 6.25, 18.95], [-6.25, 2.08, 20.42], [-4.17, 0.0, 20.42], [-6.25, 6.25, 20.42], [-4.17, 4.17, 20.42], [-6.25, 0.0, 21.9], [-2.08, 0.0, 21.9], [0.0, 0.0, 23.37], [-6.25, 6.25, 23.37], [-4.17, 0.0, 23.37], [-2.08, 6.25, 23.37], [-4.17, 2.08, 24.84], [-4.17, 6.25, 24.84], [-6.25, 2.08, 26.3], [-4.17, 8.33, 26.33], [-6.25, 6.25, 26.31], [-4.17, 4.17, 26.3], [-6.25, 8.32, 27.78], [-2.1, 0.0, 27.81], [-4.19, 4.15, 29.22], [-6.37, 6.27, 29.27], [-4.15, 8.3, 29.37], [-1.98, 6.24, 29.3], [-4.18, 6.18, 30.52], [-0.22, 0.8, 48.58], [-8.0, 3.05, 47.75], [-1.25, 2.29, 46.45], [-7.08, 1.46, 46.44], [-0.45, 0.61, 45.15], [-7.81, 3.17, 44.28], [-0.39, 0.63, 42.4], [-7.89, 3.14, 41.55], [-1.22, 2.3, 40.25], [-7.06, 1.47, 40.25], [-0.39, 0.64, 38.95], [-7.89, 3.14, 38.1], [-0.7, 0.61, 36.14], [-7.92, 3.24, 35.34], [-1.21, 2.34, 33.96], [-7.06, 1.48, 34.14], [-0.29, 0.6, 32.76], [-8.15, 3.99, 31.27], [-5.22, 2.46, 48.58], [-4.67, 4.71, 47.75], [-6.25, 3.96, 46.45], [-3.74, 3.13, 46.44], [-5.45, 2.28, 45.15], [-4.48, 4.84, 44.28], [-5.39, 2.3, 42.4], [-4.55, 4.81, 41.55], [-6.22, 3.97, 40.25], [-3.72, 3.14, 40.25], [-5.39, 2.3, 38.95], [-4.56, 4.8, 38.1], [-5.29, 2.36, 36.13], [-4.63, 4.64, 35.34], [-6.24, 3.94, 33.95], [-3.74, 3.1, 33.88], [-5.46, 2.21, 32.71], [-4.35, 4.15, 31.26], [-6.88, 5.8, 48.58], [-6.33, 8.05, 47.75], [-7.92, 7.3, 46.45], [-5.41, 6.46, 46.44], [-7.12, 5.61, 45.15], [-6.15, 8.18, 44.28], [-7.06, 5.63, 42.4], [-6.22, 8.14, 41.55], [-7.89, 7.3, 40.25], [-5.39, 6.47, 40.25], [-7.06, 5.64, 38.95], [-6.22, 8.14, 38.1], [-7.0, 5.39, 36.18], [-6.17, 8.17, 35.39], [-7.86, 7.33, 34.22], [-5.38, 6.45, 34.19], [-7.08, 5.8, 32.75], [-6.37, 8.1, 32.17], [-3.55, 7.46, 48.58], [-3.0, 1.38, 47.75], [-4.58, 0.63, 46.45], [-2.08, 8.13, 46.44], [-3.79, 7.28, 45.15], [-2.81, 1.51, 44.28], [-3.73, 7.3, 42.4], [-2.89, 1.47, 41.55], [-4.56, 0.64, 40.25], [-2.06, 8.14, 40.25], [-3.72, 7.3, 38.95], [-2.89, 1.47, 38.1], [-3.52, 7.47, 36.14], [-2.83, 1.48, 35.38], [-4.57, 0.61, 34.02], [-2.07, 8.15, 33.93], [-3.79, 7.24, 32.85], [-3.83, 0.75, 31.23], [-1.88, 4.13, 48.58], [-1.33, 6.38, 47.75], [-2.92, 5.63, 46.45], [-0.41, 4.8, 46.44], [-2.12, 3.94, 45.15], [-1.15, 6.51, 44.28], [-2.06, 3.97, 42.4], [-1.22, 6.47, 41.55], [-2.89, 5.64, 40.25], [-0.39, 4.8, 40.25], [-2.06, 3.97, 38.95], [-1.22, 6.47, 38.1], [-2.04, 3.83, 36.13], [-1.29, 6.52, 35.38], [-2.9, 5.58, 34.07], [-0.39, 4.84, 34.02], [-2.04, 4.0, 32.75], [-0.8, 6.71, 32.01]], "relaxed_positions_A": [[-8.33, 6.25, 7.42], [-1.96, 6.26, 8.77], [-0.0, 3.99, 8.51], [-2.21, 2.09, 8.77], [-4.17, 4.35, 8.51], [-2.08, 4.17, 10.11], [-6.25, 4.17, 10.11], [-4.17, 4.17, 11.56], [-6.25, 6.25, 11.62], [-8.33, 4.16, 11.56], [-6.25, 2.08, 11.61], [0.0, 6.25, 13.06], [0.0, 2.08, 13.06], [-2.08, 6.25, 14.53], [0.0, 4.17, 14.53], [-2.08, 2.08, 14.53], [0.0, 0.0, 14.53], [-2.08, 4.17, 16.0], [-6.25, 4.17, 16.0], [-4.17, 4.17, 17.48], [-2.08, 2.08, 17.48], [0.0, 4.17, 17.48], [-6.25, 2.08, 17.48], [0.0, 6.25, 18.95], [0.0, 2.08, 18.95], [-2.08, 6.25, 20.42], [0.0, 4.17, 20.42], [-2.08, 2.08, 20.42], [0.0, 0.0, 20.42], [-2.08, 4.17, 21.9], [-6.25, 4.17, 21.9], [-4.17, 4.17, 23.37], [-2.08, 2.08, 23.37], [0.0, 4.17, 23.37], [-6.25, 2.08, 23.37], [0.0, 6.25, 24.84], [0.0, 2.08, 24.84], [-2.09, 6.26, 26.32], [0.01, 4.17, 26.32], [-2.08, 2.09, 26.31], [0.0, 8.33, 26.3], [-2.07, 4.2, 27.8], [-6.24, 4.18, 27.78], [0.02, 0.1, 29.22], [-2.12, 2.11, 29.27], [-8.3, 4.14, 29.28], [-6.17, 2.08, 29.23], [0.03, 1.92, 30.62], [-4.17, 2.08, 7.42], [-6.12, 2.09, 8.77], [-4.17, 8.15, 8.51], [-6.38, 6.25, 8.77], [-0.0, 0.18, 8.51], [-6.25, 8.33, 10.11], [-2.08, 8.33, 10.11], [-8.33, 0.0, 11.56], [-2.09, 2.08, 11.62], [-4.17, 8.33, 11.56], [-2.08, 6.25, 11.61], [-4.17, 2.08, 13.06], [-4.17, 6.25, 13.06], [-6.25, 2.08, 14.53], [-4.17, 0.0, 14.53], [-6.25, 6.25, 14.53], [-4.17, 4.17, 14.53], [-6.25, 0.0, 16.0], [-2.08, 0.0, 16.0], [0.0, 0.0, 17.48], [-6.25, 6.25, 17.48], [-4.17, 0.0, 17.48], [-2.08, 6.25, 17.48], [-4.17, 2.08, 18.95], [-4.17, 6.25, 18.95], [-6.25, 2.08, 20.42], [-4.17, 0.0, 20.42], [-6.25, 6.25, 20.42], [-4.17, 4.17, 20.42], [-6.25, 0.0, 21.9], [-2.08, 0.0, 21.9], [0.0, 0.0, 23.37], [-6.25, 6.25, 23.37], [-4.17, 0.0, 23.37], [-2.08, 6.25, 23.37], [-4.17, 2.08, 24.84], [-4.17, 6.25, 24.84], [-6.25, 2.09, 26.29], [-4.16, 8.34, 26.33], [-6.24, 6.25, 26.31], [-4.15, 4.17, 26.33], [-6.24, 8.34, 27.77], [-2.08, 0.02, 27.79], [-4.18, 4.19, 29.33], [-6.36, 6.28, 29.28], [-4.13, 8.31, 29.34], [-1.94, 6.28, 29.3], [-4.16, 6.21, 30.5], [-0.35, 0.34, 48.78], [-8.13, 2.59, 47.96], [-1.38, 1.84, 46.66], [-7.21, 1.01, 46.65], [-0.58, 0.16, 45.36], [-7.95, 2.72, 44.49], [-0.52, 0.18, 42.61], [-8.02, 2.69, 41.76], [-1.36, 1.85, 40.46], [-7.19, 1.02, 40.46], [-0.52, 0.19, 39.16], [-8.02, 2.68, 38.31], [-0.71, 0.29, 36.43], [-8.01, 2.71, 35.55], [-1.36, 1.86, 34.11], [-7.18, 1.06, 34.19], [-0.37, 0.36, 32.65], [-8.28, 3.94, 31.22], [-5.35, 2.01, 48.78], [-4.8, 4.26, 47.96], [-6.38, 3.51, 46.66], [-3.88, 2.68, 46.65], [-5.59, 1.83, 45.36], [-4.61, 4.39, 44.49], [-5.52, 1.85, 42.61], [-4.69, 4.35, 41.76], [-6.36, 3.52, 40.46], [-3.86, 2.69, 40.46], [-5.52, 1.85, 39.16], [-4.69, 4.35, 38.31], [-5.58, 1.96, 36.36], [-4.76, 4.28, 35.55], [-6.36, 3.56, 34.13], [-3.86, 2.7, 34.1], [-5.58, 1.84, 32.89], [-4.29, 4.16, 31.33], [-7.02, 5.34, 48.78], [-6.47, 7.59, 47.96], [-8.05, 6.84, 46.66], [-5.54, 6.01, 46.65], [-7.25, 5.16, 45.36], [-6.28, 7.72, 44.49], [-7.19, 5.18, 42.61], [-6.35, 7.69, 41.76], [-8.02, 6.85, 40.46], [-5.52, 6.02, 40.46], [-7.19, 5.19, 39.16], [-6.35, 7.69, 38.31], [-7.04, 4.83, 36.47], [-6.27, 7.77, 35.57], [-7.95, 6.78, 34.59], [-5.46, 6.06, 34.34], [-7.28, 5.43, 33.05], [-6.55, 7.7, 32.28], [-3.68, 7.01, 48.78], [-3.13, 0.93, 47.96], [-4.72, 0.18, 46.66], [-2.21, 7.68, 46.65], [-3.92, 6.83, 45.36], [-2.95, 1.06, 44.49], [-3.86, 6.85, 42.61], [-3.02, 1.02, 41.76], [-4.69, 0.19, 40.46], [-2.19, 7.69, 40.46], [-3.86, 6.85, 39.16], [-3.02, 1.02, 38.31], [-4.0, 6.86, 36.5], [-2.93, 1.1, 35.52], [-4.68, 0.24, 34.18], [-2.29, 7.64, 34.41], [-3.78, 6.85, 33.11], [-3.95, 0.41, 31.25], [-2.02, 3.68, 48.78], [-1.47, 5.93, 47.96], [-3.05, 5.18, 46.66], [-0.54, 4.35, 46.65], [-2.25, 3.49, 45.36], [-1.28, 6.06, 44.49], [-2.19, 3.52, 42.61], [-1.35, 6.02, 41.76], [-3.02, 5.19, 40.46], [-0.52, 4.35, 40.46], [-2.19, 3.52, 39.16], [-1.35, 6.02, 38.31], [-2.09, 3.38, 36.39], [-1.39, 6.05, 35.61], [-3.02, 5.13, 34.29], [-0.51, 4.34, 34.28], [-2.13, 3.61, 32.95], [-1.26, 5.93, 32.39]], "largest_force_eV_per_A": 0.045}, "notes_on_the_results": {"warnings": ["The slab of TiNiSn carries a field, by which its levels are put 0.15 eV higher at the interface than in its middle. The values are less sure for that.", "Alone, the slab of TiNiSn has states deep in its gap, as a face that isn't fully reconstructed does. Its bare levels, the dipole and the work may therefore be far from a real surface's, and so may the line-up where the crystals hardly bond.", "The joined cell has next to no gap in r²SCAN, so the offsets depend on how the states there are filled.", "The joined cell has rearranged, moving an atom of F in BiOF by 1.6 Å, and another search could end elsewhere.", "The crystals have begun to react or mix, and the values include that. These atoms have lost at least half of their shortest bonds to their own crystal, and are bonded to the other: 2 F of BiOF (from Bi to Ti).", "The comparison with measurements had no search of the whole zone, and took every spin–orbit shift from r²SCAN, so it doesn't test how the edges of BiOF are found here."]}, "run_times": ["structure search with the learned potential PET-MAD and D3 (186 atoms): 516 s on 16 vCPUs (AMD EPYC).", "r²SCAN+rVV10 potentials and edges of a bulk crystal in our DFT code, 2 runs (3 to 6 atoms): 4 to 7 s each on 16 vCPUs (AMD EPYC).", "HSE06 band edges of a bulk crystal in our DFT code, 2 runs (3 to 6 atoms): 6 to 9 s each on 16 vCPUs (AMD EPYC, Intel Xeon).", "r²SCAN+rVV10 relaxation of a slab in our DFT code, 4 runs (90 to 186 atoms): 97 to 2,211 s each on 16 vCPUs (Intel Xeon).", "r²SCAN+rVV10 single point of a slab in our DFT code (186 atoms): 535 s on 60 vCPUs (Intel Xeon).", "r²SCAN+rVV10 single point of a slab in our DFT code, 2 runs (90 to 96 atoms): 77 to 89 s each on 16 vCPUs (AMD EPYC).", "HSE06 band edges of TiNiSn, at listed points and over the zone, in our DFT code (3 atoms): 10 s on 16 vCPUs (AMD EPYC).", "HSE06 band edges of BiOF, at listed points and over the zone, in our DFT code (6 atoms): 12 s on 16 vCPUs (AMD EPYC).", "HSE06 band edges of BiOF over the zone, without and with spin–orbit coupling, each started from r²SCAN, in our DFT code (6 atoms): 38 s on 16 vCPUs (Intel Xeon)."]}